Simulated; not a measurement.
{"series": "Mn clusters on bare β-Si₃N₄(0001)", "what_changes": "the number of atoms", "about": "These values are gathered from the members' own records, and the series may have further members that aren't given here. A pair of members is compared in the methods that have both. The methods disagree on it if two put it in opposite orders, each by more than any stated margin, and it's otherwise too close to tell if one is within that margin. Signs are counted likewise. A percentage is null where the mean size is within the margin. Agreement between methods doesn't show that they're right.", "quantities": [{"quantity": "binding of the last atom, against a lone adatom, in eV", "methods_and_checks": ["Slab DFT in our DFT code, on the lowest flat and heaped clusters that a search with learned potentials and DFT found. Each semilocal method relaxed those, and any hybrid's or VASP's values are single points. A positive binding is a gain. One that breaks or much stretches a bond of the slab counts as reacted, and is used only where no other was found, or where most clusters react. A cluster is heaped if an atom sits on top of others, or stands over 1.2 Å above one and clearly further from the slab, so an upright one counts. Any other is called flat, and can be tilted, puckered or even three-dimensional. Either may be a saddle. This method missed our own marks against measurements. In r²SCAN+rVV10, dimers' binding on metals had a median error of 47% (0.09 eV; always guessing the measured median gives 34%), too strong in 6 of 14, with the right sign in 10 of 11 changes over 0.1 eV. Lone atoms' binding, nearly all on metals, had a median error of 26% (0.53 eV; always guessing the measured median gives 15%), too strong in 21 of 26, with the right sign in 48 of 62 changes over 0.1 eV. Whether the flat cluster of six is the lower gave the observed wetting in 50 of 59 pairs, and wrongly said 'wets' in 9 and 'does not wet' in 0, while guessing that metals alone are wetted gets 50. No nitride, silica or passivated face was among these. The search can miss a form's lowest cluster, and the slab, its mesh or a sheet's cell can be too small. A search of twice the effort from another seed, on 25 random pairs whose surface mostly stays intact, ended over 0.1 eV lower for 8 of 129 structures and as much higher for 1 (by at most 1.2 eV, or 11% of that one's binding against free atoms). It found 6 forms that the first hadn't, and missed 3. With a denser mesh (and a metal one layer thicker) or a wider sheet, the binding per atom of 12 clusters of four against free atoms moved by at most 0.09 eV (2%). Heaped less flat moved by at most 0.11 eV (10% of its mean size), but for one case whose new search missed the lowest heap, by 2.0 eV."], "members": [{"member": "2 atoms", "r²SCAN+rVV10": -1.37, "PBEsol": -0.85, "rev-vdW-DF2": -1.1, "HSE06+D3(BJ)": -1.24}, {"member": "3 atoms", "note": "Its heaped form reaches 2.4 Å deeper than the flat one, into the surface or a hollow of it, and so isn't a mound on top. Its own record lists doubts.", "r²SCAN+rVV10": 0.07, "PBEsol": -0.38, "rev-vdW-DF2": 0.13}, {"member": "4 atoms", "note": "Its flat form's atoms differ in height by 0.8 Å, so that form isn't a level layer. Its heaped form reaches 1.8 Å deeper than the flat one, into the surface or a hollow of it, and so isn't a mound on top. Its own record lists doubts.", "r²SCAN+rVV10": -0.86, "PBEsol": -0.69, "rev-vdW-DF2": -0.59}, {"member": "5 atoms", "note": "Its heaped form reaches 1.5 Å deeper than the flat one, into the surface or a hollow of it, and so isn't a mound on top. Its own record lists doubts.", "r²SCAN+rVV10": -0.72, "PBEsol": -0.79, "rev-vdW-DF2": -0.65}, {"member": "6 atoms", "note": "Its flat form's atoms differ in height by 0.9 Å, so that form isn't a level layer. Its heaped form reaches 1.7 Å deeper than the flat one, into the surface or a hollow of it, and so isn't a mound on top. Its own record lists doubts.", "r²SCAN+rVV10": -1.63}], "agreement": {"margin": 0.05, "all methods": {"on_each_member's_sign": {"agree": 3, "disagree": 1}, "on_each_pair's_order": {"agree": 5, "disagree": 1}}, "PBEsol against r²SCAN+rVV10": {"on_each_member's_sign": {"agree": 3, "disagree": 1}, "on_each_pair's_order": {"agree": 5, "disagree": 1}, "mean_difference": 0.0425, "mean_absolute_difference_as_percent_of_the_mean_size": 40.1, "mean_absolute_difference_in_changes_between_members_as_percent_of_their_mean_size": 70.6}, "rev-vdW-DF2 against r²SCAN+rVV10": {"on_each_member's_sign": {"agree": 4, "disagree": 0}, "on_each_pair's_order": {"agree": 5, "disagree": 1}, "mean_difference": 0.167, "mean_absolute_difference_as_percent_of_the_mean_size": 22.2, "mean_absolute_difference_in_changes_between_members_as_percent_of_their_mean_size": 18.6}}}, {"quantity": "heaped less flat, for the whole cluster (positive if flat is lower), in eV", "methods_and_checks": ["Slab DFT in our DFT code, on the lowest flat and heaped clusters that a search with learned potentials and DFT found. Each semilocal method relaxed those, and any hybrid's or VASP's values are single points. A positive binding is a gain. One that breaks or much stretches a bond of the slab counts as reacted, and is used only where no other was found, or where most clusters react. A cluster is heaped if an atom sits on top of others, or stands over 1.2 Å above one and clearly further from the slab, so an upright one counts. Any other is called flat, and can be tilted, puckered or even three-dimensional. Either may be a saddle. This method missed our own marks against measurements. In r²SCAN+rVV10, dimers' binding on metals had a median error of 47% (0.09 eV; always guessing the measured median gives 34%), too strong in 6 of 14, with the right sign in 10 of 11 changes over 0.1 eV. Lone atoms' binding, nearly all on metals, had a median error of 26% (0.53 eV; always guessing the measured median gives 15%), too strong in 21 of 26, with the right sign in 48 of 62 changes over 0.1 eV. Whether the flat cluster of six is the lower gave the observed wetting in 50 of 59 pairs, and wrongly said 'wets' in 9 and 'does not wet' in 0, while guessing that metals alone are wetted gets 50. No nitride, silica or passivated face was among these. The search can miss a form's lowest cluster, and the slab, its mesh or a sheet's cell can be too small. A search of twice the effort from another seed, on 25 random pairs whose surface mostly stays intact, ended over 0.1 eV lower for 8 of 129 structures and as much higher for 1 (by at most 1.2 eV, or 11% of that one's binding against free atoms). It found 6 forms that the first hadn't, and missed 3. With a denser mesh (and a metal one layer thicker) or a wider sheet, the binding per atom of 12 clusters of four against free atoms moved by at most 0.09 eV (2%). Heaped less flat moved by at most 0.11 eV (10% of its mean size), but for one case whose new search missed the lowest heap, by 2.0 eV."], "members": [{"member": "3 atoms", "note": "Its heaped form reaches 2.4 Å deeper than the flat one, into the surface or a hollow of it, and so isn't a mound on top. Its own record lists doubts.", "r²SCAN+rVV10": 1.28, "rev-vdW-DF2": 1.26}, {"member": "4 atoms", "note": "Its flat form's atoms differ in height by 0.8 Å, so that form isn't a level layer. Its heaped form reaches 1.8 Å deeper than the flat one, into the surface or a hollow of it, and so isn't a mound on top. Its own record lists doubts.", "r²SCAN+rVV10": 0.64, "PBEsol": 0.86, "rev-vdW-DF2": 0.95, "HSE06+D3(BJ)": 0.62}, {"member": "5 atoms", "note": "Its heaped form reaches 1.5 Å deeper than the flat one, into the surface or a hollow of it, and so isn't a mound on top. Its own record lists doubts.", "r²SCAN+rVV10": 1.49, "PBEsol": 1.44, "rev-vdW-DF2": 1.57}, {"member": "6 atoms", "note": "Its flat form's atoms differ in height by 0.9 Å, so that form isn't a level layer. Its heaped form reaches 1.7 Å deeper than the flat one, into the surface or a hollow of it, and so isn't a mound on top. Its own record lists doubts.", "r²SCAN+rVV10": 0.89, "HSE06+D3(BJ)": 0.62}], "agreement": {"margin": 0.05, "all methods": {"on_each_member's_sign": {"agree": 4, "disagree": 0}, "on_each_pair's_order": {"agree": 3, "disagree": 0, "too_close_to_tell": 1}}, "rev-vdW-DF2 against r²SCAN+rVV10": {"on_each_member's_sign": {"agree": 3, "disagree": 0}, "on_each_pair's_order": {"agree": 3, "disagree": 0}, "mean_difference": 0.123, "mean_absolute_difference_as_percent_of_the_mean_size": 12.0, "mean_absolute_difference_in_changes_between_members_as_percent_of_their_mean_size": 38.8}, "PBEsol against r²SCAN+rVV10": {"on_each_member's_sign": {"agree": 2, "disagree": 0}, "on_each_pair's_order": {"agree": 1, "disagree": 0}, "mean_difference": 0.085, "mean_absolute_difference_as_percent_of_the_mean_size": 12.7, "mean_absolute_difference_in_changes_between_members_as_percent_of_their_mean_size": 31.8}, "HSE06+D3(BJ) against r²SCAN+rVV10": {"on_each_member's_sign": {"agree": 2, "disagree": 0}, "on_each_pair's_order": {"agree": 0, "disagree": 0, "too_close_to_tell": 1}, "mean_difference": -0.145, "mean_absolute_difference_as_percent_of_the_mean_size": 19.0, "mean_absolute_difference_in_changes_between_members_as_percent_of_their_mean_size": 100.0}}}]}